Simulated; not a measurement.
{"material": "amorphous Al₄₈Si₄₂Sr₁₀ oxynitride with 12% N", "family": "silicate, aluminate and oxynitride glasses", "design": {"Al": 48, "Mg": 0, "Sr": 10, "La": 0, "Y": 0, "Sc": 0, "Ta": 0, "Ti": 0, "nitrogen": 12}, "nominal_atomic_percent": {"Al": 18.71, "Si": 16.37, "Sr": 3.9, "O": 53.71, "N": 7.32}, "method": "One small cell of this glass, which a learned potential quenched from the melt. r²SCAN in the DFT code relaxed the atoms without spin, in a cell whose volume the potential had set, and HSE06 was run on the result. A gap lies between a cell's highest filled and lowest empty levels at Γ, so tail and defect states count. The formation energy is from the elements' crystals and O₂ and N₂ molecules, with no correction. The quench is many orders of magnitude faster than any real melt's, and the glass has no hydrogen or pores, so a deposited film may be denser or lighter. This composition may crystallise, unmix or lose nitrogen when it is really melted.", "check_against_measurements": "None of these values has been checked against measurements.", "atoms_in_the_cell": {"Al": 14, "N": 6, "O": 41, "Si": 13, "Sr": 3}, "shows_crystalline_order": false, "formation_energy_ev_per_atom": -2.801, "r2scan_gap_ev": 3.832, "hse06_gap_ev": 4.725, "relaxation": {"converged": true, "steps": 6, "energy_change_ev": -0.069, "largest_force_left_ev_per_angstrom": 0.043}, "structure_from_the_learned_potential": {"cubic_cell_side_angstrom": 10.039, "positions_angstrom": {"Al": [[4.915, 4.291, 7.001], [7.453, 1.124, 1.386], [5.834, 3.11, 9.549], [1.875, 4.34, 3.655], [2.154, 5.406, 8.491], [9.215, 8.588, 2.003], [9.776, 7.72, 7.685], [4.161, 7.206, 3.631], [2.307, 7.377, 1.366], [8.88, 10.019, 8.898], [3.997, 7.366, 7.15], [8.417, 5.192, 8.797], [4.539, 6.046, 0.342], [7.66, 3.624, 3.071]], "N": [[9.742, 1.83, 8.778], [8.198, 6.907, 8.263], [7.777, 7.994, 3.085], [8.287, 5.324, 2.519], [7.709, 1.581, 7.031], [1.181, 6.583, 7.381]], "O": [[1.606, 1.95, 6.639], [2.165, 0.979, 9.038], [0.887, 4.538, 2.202], [1.784, 3.681, 8.629], [7.548, 3.587, 9.071], [1.322, 5.31, 4.945], [6.521, 0.204, 2.531], [5.671, 7.201, 9.576], [6.539, 4.921, 6.82], [2.504, 8.954, 0.536], [0.399, 9.517, 2.863], [8.395, 2.369, 2.119], [6.191, 1.555, 0.254], [9.082, 9.332, 7.042], [9.695, 1.061, 5.118], [0.473, 8.923, 8.917], [5.205, 8.584, 4.02], [5.901, 3.506, 3.017], [4.588, 3.89, 5.334], [3.172, 8.75, 8.015], [2.69, 6.171, 0.011], [3.277, 7.106, 5.502], [3.835, 5.615, 7.686], [1.566, 2.615, 3.985], [8.151, 6.134, 5.16], [7.953, 3.586, 4.81], [8.935, 4.194, 7.208], [5.826, 5.985, 3.85], [8.743, 9.936, 0.792], [9.57, 5.116, 0.047], [0.789, 7.933, 5.094], [4.986, 2.862, 8.007], [7.121, 9.304, 8.856], [3.521, 4.999, 3.311], [2.105, 0.165, 4.717], [7.257, 9.904, 5.093], [4.2, 7.077, 1.774], [0.289, 7.119, 1.606], [2.482, 7.961, 3.139], [5.662, 7.945, 7.149], [5.15, 4.47, 0.294]], "Si": [[1.319, 2.189, 8.238], [6.73, 7.752, 8.409], [2.068, 9.362, 9.061], [1.626, 6.649, 5.745], [8.473, 2.681, 7.989], [6.684, 9.161, 3.728], [1.428, 8.92, 3.962], [9.736, 5.503, 1.608], [7.867, 4.707, 5.94], [8.477, 0.471, 6.035], [7.561, 6.392, 3.628], [4.979, 4.467, 3.885], [1.23, 1.505, 5.125]], "Sr": [[0.612, 1.926, 1.555], [5.068, 9.316, 0.746], [5.446, 0.611, 7.003]]}}, "structure_relaxed_by_dft": {"cubic_cell_side_angstrom": 10.039, "positions_angstrom": {"Al": [[4.924, 4.279, 7.015], [7.448, 1.137, 1.392], [5.828, 3.1, 9.548], [1.875, 4.357, 3.658], [2.166, 5.396, 8.495], [9.211, 8.586, 1.998], [9.771, 7.707, 7.675], [4.173, 7.181, 3.635], [2.334, 7.378, 1.359], [8.875, 10.018, 8.881], [4.006, 7.352, 7.152], [8.413, 5.183, 8.799], [4.552, 6.044, 0.337], [7.653, 3.618, 3.086]], "N": [[9.743, 1.818, 8.733], [8.2, 6.913, 8.295], [7.778, 7.992, 3.089], [8.293, 5.312, 2.549], [7.68, 1.567, 7.037], [1.187, 6.575, 7.382]], "O": [[1.645, 1.959, 6.617], [2.179, 0.968, 9.008], [0.911, 4.558, 2.185], [1.801, 3.659, 8.626], [7.553, 3.562, 9.07], [1.312, 5.323, 4.938], [6.536, 0.222, 2.552], [5.677, 7.209, 9.586], [6.544, 4.928, 6.87], [2.513, 8.958, 0.528], [0.38, 9.519, 2.874], [8.402, 2.385, 2.109], [6.179, 1.55, 0.263], [9.074, 9.325, 7.03], [9.696, 1.07, 5.134], [0.476, 8.928, 8.906], [5.2, 8.594, 3.999], [5.893, 3.495, 3.007], [4.605, 3.888, 5.346], [3.178, 8.742, 8.009], [2.694, 6.175, 0.009], [3.287, 7.084, 5.498], [3.843, 5.609, 7.698], [1.551, 2.624, 3.971], [8.134, 6.152, 5.185], [7.911, 3.602, 4.825], [8.94, 4.194, 7.206], [5.827, 5.983, 3.86], [8.738, 9.946, 0.789], [9.553, 5.095, 0.066], [0.793, 7.936, 5.097], [4.979, 2.844, 8.016], [7.112, 9.316, 8.844], [3.533, 5.001, 3.327], [2.097, 0.174, 4.698], [7.265, 9.892, 5.092], [4.195, 7.078, 1.772], [0.273, 7.12, 1.605], [2.48, 7.967, 3.138], [5.664, 7.942, 7.144], [5.17, 4.476, 0.277]], "Si": [[1.324, 2.175, 8.217], [6.724, 7.762, 8.413], [2.075, 9.35, 9.048], [1.63, 6.65, 5.746], [8.463, 2.682, 7.963], [6.688, 9.161, 3.729], [1.42, 8.92, 3.962], [9.724, 5.502, 1.62], [7.852, 4.723, 5.955], [8.469, 0.471, 6.035], [7.565, 6.391, 3.643], [4.987, 4.46, 3.891], [1.228, 1.515, 5.117]], "Sr": [[0.602, 1.981, 1.516], [5.073, 9.31, 0.772], [5.409, 0.625, 7.001]]}}, "run_times": ["a learned potential's quench at 7 K/ps in LAMMPS, 4 melts to a run, 4 runs (400 to 401 atoms): 3,538 to 3,648 s each on 4 vCPUs (AMD EPYC).", "a learned potential's quench of 6 small cells in LAMMPS (82 atoms): 167 s on 4 vCPUs (Intel Xeon).", "r²SCAN relaxation, 6 runs (77 to 82 atoms): 30 to 88 s each on 16 vCPUs (AMD EPYC, Intel Xeon).", "r²SCAN single point, 6 runs (77 to 82 atoms): 5 to 8 s each on 16 vCPUs (AMD EPYC).", "HSE06 single point, 6 runs (77 to 82 atoms): 14 to 32 s each on 16 vCPUs (AMD EPYC, Intel Xeon)."]}